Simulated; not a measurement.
{"formula": "CmTa2O7", "space_group": "C2/m", "property": "plasma frequency and Fermi velocity", "method": {"name": "r²SCAN", "program": "The DFT code and BoltzTraP2 26.3.1", "known_error": "In our tests on 28 metals, its plasma frequencies missed the measured ones by 13% in the median and were mostly too high, most of all in the magnets Fe and FeSn, at 1.7 and 2.6 times the measured."}, "notes": ["BoltzTraP2 interpolated the bands from 667 irreducible k-points. The sums over the Fermi surface are at 300 K, without spin–orbit coupling. The plasma frequency is Drude's, unscreened. All electrons are taken to have one mean free path λ, which isn't calculated. Correlations that make electrons heavier are left out.", "In reality an actinide's 5f bands are much changed by spin–orbit coupling and by correlation, which are left out, so these figures are only a rough guide wherever those bands reach the Fermi level.", "These are the figures of the magnetic order that is given, and can change much with that order.", "The remaining notes are on the crystal's structure and ground state.", "Nearly all the compounds of Cm from which the hull is built are copies of like elements' compounds, so a missing competing phase is likelier than usual.", "A partly filled 5f shell has several states in r²SCAN, and a calculation can end in one that is up to 0.1 eV per atom above the lowest, with another gap and another ranking of the magnetic orders.", "The ground state's moments on curium are the spins alone, without the orbital moments that spin–orbit coupling brings. The real moments on curium, and their order, may be quite different, or they may vanish.", "Without a U, r²SCAN can turn an insulating oxide or halide with moments into a metal.", "r²SCAN can choose the wrong magnetic order in a metal."], "caution": "Some of these results are doubtful; see the notes after them.", "structure": {"cell": {"a": 15.541, "b": 3.841, "c": 8.221, "beta": 96.48}, "sites": [["Cm", "4i", 0.1915, 0, 0.1717], ["Ta", "4i", 0.3916, 0, 0.5228], ["Ta", "4i", 0.4282, 0, 0.1303], ["O", "4i", 0.0911, 0, 0.8919], ["O", "4i", 0.1078, 0, 0.4266], ["O", "4i", 0.3001, 0, 0.6654], ["O", "4i", 0.3014, 0, 0.9935], ["O", "4i", 0.3329, 0, 0.3067], ["O", "4i", 0.4441, 0, 0.8887], ["O", "4i", 0.4862, 0, 0.3592]], "relaxed_in": "r²SCAN", "starting_structure": "a guess, made by putting other elements into another crystal's structure, with its cell estimated from like compounds, by learned potentials and a fit to DFT's volumes"}, "values": {"plasma_frequency_eV": 0.88, "rms_fermi_velocity_1e5_m_per_s": 1.38, "resistivity_times_mean_free_path_1e-16_ohm_m2": 96.4, "lowest_plasma_frequency_eV": 0.44, "highest_plasma_frequency_eV": 1.24, "resistivity_times_mean_free_path_along_best_axis_1e-16_ohm_m2": 54.5, "resistivity_times_mean_free_path_along_worst_axis_1e-16_ohm_m2": 294, "spin_polarisation_of_current_percent": 100}, "ground_state": {"method": "r²SCAN", "program": "dft", "energy_above_hull_meV_per_atom": 86, "magnetic_order": "ferromagnetic", "kind_of_order_is_decided_in_this_method": false}, "notes_on_the_results": {"notes": ["The plasma frequency is 1.24 eV along b, 0.77 at 12° from [10−1] and 0.44 at 22° from [101], with a root mean square of 0.88.", "The resistivity times λ is 54.5 × 10⁻¹⁶ Ω m² along b, 107 at 9° from [10−1] and 294 at 25° from [101], with a harmonic mean of 96.4.", "The mean plasma frequency is 0.88 eV for the majority spin and 0.00 eV for the minority spin, which add in squares. In these sums the two spins have 0.19 and 0.00 states per eV and atom. With one relaxation time, the current's spin polarisation is 100%, in favour of the majority spin.", "In this method it has few carriers, whose number rests on a slight overlap of the bands, so these figures are only rough.", "The remaining notes are on the crystal's structure and ground state.", "The magnetic order is undecided, since the lowest states are too close to rank with confidence.", "r²SCAN puts the filled 5f levels of curium too high and the empty ones too low, which can close a gap, and then makes its magnetic order unreliable."]}, "run_times": {"this_property": ["r²SCAN single point with band energies, 6 runs (20 atoms, 480 k-points, spin-polarised): from 2.9 min (bands at 104 k-points) to 3.6 min (bands at 239 k-points) on 16 vCPUs (Intel Xeon), summing to 19 min.", "BoltzTraP2, band interpolation and Boltzmann transport, 3 runs (20 atoms, 7 bands): from 4 s (104 irreducible k-points) to 6 s (667 irreducible k-points) on 4 vCPUs, summing to 14 s.", "Together these used 5.2 vCPU-hours."]}}